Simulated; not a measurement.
{"formula": "SrEuCmNbO6", "space_group": "P-1", "property": "magnetic ground state among collinear orders", "method": {"name": "r²SCAN", "program": "dft", "known_error": "On compounds of Ce, Yb and the actinides in our tests, it told rightly whether a magnet has a net moment or is an antiferromagnet in 29 of 41, and gave moments to 30 of 43 that have no magnetic order. Its competing phases and elements may have used any of our builds. Put on one zero, their energies agreed within 0.13 meV per atom in nine of ten, but about one magnetic run in fifty ended in another state."}, "notes": ["The moments are spins alone, and a site's is that within a sphere whose radius is about 0.4 of its atom's shortest bond.", "A label such as Cm1 counts that element's sites, in the structure's order.", "One compound that might be among its lowest competing phases, Eu₅Cm₁₁O₂₄ (structure by analogy, space group P1, with 40 atoms in its primitive cell), went uncalculated, so the energy above the hull may be too low.", "Nearly all the compounds of Cm from which the hull is built are copies of like elements' compounds, so a missing competing phase is likelier than usual.", "r²SCAN can make the volume of a compound of divalent Eu 5% too small.", "r²SCAN puts europium's filled 4f states too high, so the real gap may be much wider than r²SCAN's."], "caution": "Some of these results are doubtful; see the notes after them.", "structure": {"cell": {"a": 5.827, "b": 5.983, "c": 8.314, "alpha": 90.2, "beta": 90.37, "gamma": 89.98}, "sites": [["Sr", "2i", 0.0114, 0.5471, 0.7512], ["Eu", "2i", 0.484, 0.0505, 0.7502], ["Cm", "1a", 0, 0, 0], ["Cm", "1h", 0.5, 0.5, 0.5], ["Nb", "1b", 0, 0, 0.5], ["Nb", "1e", 0.5, 0.5, 0], ["O", "2i", 0.1044, 0.0318, 0.2707], ["O", "2i", 0.1841, 0.2741, 0.5565], ["O", "2i", 0.2228, 0.313, 0.9523], ["O", "2i", 0.2752, 0.8123, 0.5528], ["O", "2i", 0.3195, 0.778, 0.9427], ["O", "2i", 0.4042, 0.5391, 0.2298]], "relaxed_in": "r²SCAN", "starting_structure": "a guess, made by putting other elements into another crystal's structure, with its cell estimated from like compounds, by learned potentials and a fit to DFT's volumes"}, "values": {"magnetic_order": "ferrimagnetic", "kind_of_order_is_decided_in_this_method": false, "net_moment_μB_per_formula_unit": 7.0, "magnetisation_T": 0.56, "site_moments_μB": {"Eu": 6.64, "Cm1": -6.31, "Cm2": 6.34, "Nb1": 0.06, "Nb2": 0.05}, "list_of_orders": [{"order": "Cm opposed to Eu (spins opposed in none of the Cm1–Cm1 pairs at 5.83 Å, none of the Cm1–Cm2 pairs at 5.89 Å, none of the Cm1–Cm1 pairs at 5.98 Å and all of the Cm2–Eu pairs at 3.41 Å)", "energy_meV_per_magnetic_atom": -0.7}, {"order": "spins opposed in none of the Cm1–Cm1 pairs at 5.83 Å, 1/3 of the Cm1–Cm2 pairs at 5.89 Å, all of the Cm1–Cm1 pairs at 5.98 Å and none of the Cm2–Eu pairs at 3.41 Å", "energy_meV_per_magnetic_atom": -0.6}, {"order": "spins opposed in all of the Cm1–Cm1 pairs at 5.83 Å, 1/3 of the Cm1–Cm2 pairs at 5.89 Å, none of the Cm1–Cm1 pairs at 5.98 Å and all of the Cm2–Eu pairs at 3.41 Å", "energy_meV_per_magnetic_atom": -0.5}, {"order": "the ground state's order (spins opposed in none of the Cm1–Cm1 pairs at 5.83 Å, all of the Cm1–Cm2 pairs at 5.89 Å, none of the Cm1–Cm1 pairs at 5.98 Å and none of the Cm2–Eu pairs at 3.41 Å)", "energy_meV_per_magnetic_atom": 0}, {"order": "the ground state's order (spins opposed in none of the Cm1–Cm1 pairs at 5.83 Å, all of the Cm1–Cm2 pairs at 5.89 Å, none of the Cm1–Cm1 pairs at 5.98 Å and none of the Cm2–Eu pairs at 3.41 Å) with other moments on Cm", "energy_meV_per_magnetic_atom": 653}, {"order": "Cm opposed to Eu (spins opposed in none of the Cm1–Cm1 pairs at 5.83 Å, none of the Cm1–Cm2 pairs at 5.89 Å, none of the Cm1–Cm1 pairs at 5.98 Å and all of the Cm2–Eu pairs at 3.41 Å) (1.2 μB on Eu and 1.0 μB on Cm)", "energy_meV_per_magnetic_atom": 3171}]}, "ground_state": {"method": "r²SCAN", "program": "dft", "energy_above_hull_meV_per_atom": 10}, "notes_on_the_results": {"notes": ["By their coarse meshes of k-points, the list's energies can be several meV off.", "The magnetic order is undecided, since the lowest states are too close to rank with confidence. One of them has opposed spins and no net moment, and the values are for another. Cm spins are parallel out to 5.83 Å, and opposed in all of the Cm1–Cm2 pairs at 5.89 Å and in all at 5.91 Å.", "This is the lowest state found from 17 collinear starts. The list's distances and energies, per Eu or Cm atom, are from rougher runs with fewer k-points, on the structure relaxed from parallel spins. With the two compared states relaxed and with the full k-points, the lowest of them no longer lies lower. Some spins of a parallel start turned over by themselves, so there is no relaxed parallel state to compare with. The list leaves out further states, from −0.4 up.", "Its bands and formation energy have no values with spin–orbit coupling, since the further runs for that didn't find the crystal's magnetic state again.", "The sizes of their spin moments in μB with the coupling, and in brackets without it, are: Eu 6.60 (6.64), Cm 6.14 (6.33), net 6.97 (7.00) per formula unit."]}}